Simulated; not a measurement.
{"series": "Paramagnetic Fe on a site of a group-IV crystal, at the charge 0, with S = 2", "what_changes": "the host or the site, and with them perhaps the atom that holds the spin", "about": "These values are gathered from the members' own records, and the series may have further members that aren't given here. A pair of members is compared in the methods that have both. The methods disagree on it if two put it in opposite orders, each by more than any stated margin, and it's otherwise too close to tell if one is within that margin. Signs are counted likewise. A percentage is null where the mean size is within the margin. Agreement between methods doesn't show that they're right.", "quantities": [{"quantity": "the isotropic hyperfine coupling of ⁵⁷Fe, in MHz", "methods_and_checks": ["These are calculated by DFT in VASP, in HSE06, a dielectric-dependent PBE0, r²SCAN and PBEsol, all at HSE06's static structure, with no spin–orbit coupling. Even in the hybrids, a small isotropic part can be off by tens of per cent or more for that reason, as each record's tests on radicals show. Each cell has one k-point. For the same spin density a coupling goes as 1/S. Against measured couplings, HSE06's median error in size was 7% for nuclei other than transition-metal guests' own, which passed our check, and 39% for those, which missed it: d³ and d⁵ ions were too small, and the d⁷ and d⁸ ions of Co, Ni and Cu too large."], "members": [{"member": "Fe_Si(0) in 3C-SiC", "note": "has opposed spins; its own record has a further note", "HSE06": -9.66, "DD-PBE0": -8.98, "PBEsol": -7.33}, {"member": "Fe_Si(0) in 4H-SiC", "note": "on the hexagonal site of Si", "HSE06": -9.86, "DD-PBE0": -9.17, "PBEsol": -7.59}, {"member": "Fe_Si(0) in SiGe, ordered as zinc blende (the real alloy is random)", "note": "another state is close", "HSE06": -6.67, "DD-PBE0": -4.63, "PBEsol": -3.47}, {"member": "Fe_Si(0) in silicon", "note": "another state is close"}]}, {"quantity": "the net spin in the space that is nearer to the guest than to any other atom, in electrons", "methods_and_checks": ["These are calculated by DFT in VASP, in HSE06, a dielectric-dependent PBE0, r²SCAN and PBEsol, all at HSE06's static structure, with no spin–orbit coupling. Even in the hybrids, a small isotropic part can be off by tens of per cent or more for that reason, as each record's tests on radicals show. Each cell has one k-point. For the same spin density a coupling goes as 1/S. Against measured couplings, HSE06's median error in size was 7% for nuclei other than transition-metal guests' own, which passed our check, and 39% for those, which missed it: d³ and d⁵ ions were too small, and the d⁷ and d⁸ ions of Co, Ni and Cu too large."], "members": [{"member": "Fe_Si(0) in 3C-SiC", "note": "has opposed spins; its own record has a further note", "HSE06": 3.628, "DD-PBE0": 3.424, "r²SCAN": 3.346, "PBEsol": 2.977}, {"member": "Fe_Si(0) in 4H-SiC", "note": "on the hexagonal site of Si", "HSE06": 3.647, "DD-PBE0": 3.445, "r²SCAN": 3.374, "PBEsol": 3.071}, {"member": "Fe_Si(0) in SiGe, ordered as zinc blende (the real alloy is random)", "note": "another state is close", "HSE06": 3.735, "DD-PBE0": 3.44, "r²SCAN": 3.534, "PBEsol": 3.257}, {"member": "Fe_Si(0) in silicon", "note": "another state is close", "HSE06": 3.622, "DD-PBE0": 3.321, "r²SCAN": 3.382, "PBEsol": 3.101}], "agreement": {"margin": 0.02, "all methods": {"on_each_member's_sign": {"agree": 4, "disagree": 0}, "on_each_pair's_order": {"agree": 1, "disagree": 2, "too_close_to_tell": 3}}, "DD-PBE0 against HSE06": {"on_each_member's_sign": {"agree": 4, "disagree": 0}, "on_each_pair's_order": {"agree": 2, "disagree": 0, "too_close_to_tell": 4}, "mean_difference": -0.25, "mean_absolute_difference_as_percent_of_the_mean_size": 6.8, "mean_absolute_difference_in_changes_between_members_as_percent_of_their_mean_size": 108.4}, "r²SCAN against HSE06": {"on_each_member's_sign": {"agree": 4, "disagree": 0}, "on_each_pair's_order": {"agree": 3, "disagree": 0, "too_close_to_tell": 3}, "mean_difference": -0.249, "mean_absolute_difference_as_percent_of_the_mean_size": 6.8, "mean_absolute_difference_in_changes_between_members_as_percent_of_their_mean_size": 77.1}, "PBEsol against HSE06": {"on_each_member's_sign": {"agree": 4, "disagree": 0}, "on_each_pair's_order": {"agree": 3, "disagree": 1, "too_close_to_tell": 2}, "mean_difference": -0.556, "mean_absolute_difference_as_percent_of_the_mean_size": 15.2, "mean_absolute_difference_in_changes_between_members_as_percent_of_their_mean_size": 160.3}}}]}